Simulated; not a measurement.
{"property": "migration barrier, by several methods", "host": "InP", "host_structure": "zinc-blende", "defect": "interstitial Si", "charge": 2, "unpaired_electrons": 0, "definition": "The highest point of the lowest path that was found on which the guest can travel without end in at least one direction, counted from the defect's lowest form (a form is a relaxed local minimum), at a fixed charge and spin. As for diffusion in equilibrium, the path needn't pass through that form, though a guest that starts there has to get out of it first. The guest may take a host atom's site while that atom stays beside it (within 3.3 Å for the lowest form, unless the path has a lower one, and about 4.7 Å on the way, or 0.3 Å more in the larger cell). It leaves out the energy to form the defect, and any trapping at others. That path is r²SCAN's, for travel in all three dimensions. A rough first look in r²SCAN tried the charges +4, +2 and 0. This one was taken as the lowest of those over part of the gap. It needn't be the stable one at a given Fermi level.", "in_every_method": "The structures are r²SCAN's, in fixed supercells on the host's r²SCAN lattice, and the other methods' values are at those. A method shares the doubts of those that it builds on. There is no zero-point, thermal or spin–orbit term, and the two functionals have no added dispersion term. The values are for supercells with no spin polarisation, and a state with opposite moments on two parts of the defect can be lower. A charged cell has a uniform background, and no correction, which would nearly cancel in a barrier.", "check_against_measurements": "The measured barriers were of guests and vacancies, mostly in silicon, all under 2.1 eV, and none of a halogen. RPA+ and CCSD(T) came no nearer than r²SCAN. The search can miss a lower form or path, which no later method would mend, and a measured barrier can include trapping or be along a harder direction.", "methods": [{"method": "r²SCAN", "program": "dft", "how": "Plane-wave PAW DFT, on the host's r²SCAN lattice, with the supercell fixed and all atoms free. Forms were relaxed from many starts and joined by climbing-image elastic bands, in r²SCAN at 420 eV, in 64 sites with 2×2×2 k-points. The search then went on from its low forms and hops in 216 sites with one mean-value k-point. In all it took 196 relaxations and 134 bands in r²SCAN. r²SCAN's barrier is from single points on the deciding structures, at 520 eV with 2×2×2 k-points. Those runs were made earlier, and aren't among the times below.", "known_error": "It missed 20 measured barriers in covalent semiconductors by 0.11 eV on average (at worst 0.75 too low).", "barrier_eV": 1.26}, {"method": "HSE06", "program": "dft", "how": "r²SCAN's value, plus the change from r²SCAN to HSE06 in self-consistent single points, in 64 sites at 520 eV with 2×2×2 k-points.", "known_error": "It missed 20 measured barriers in covalent semiconductors by 0.14 eV on average (at worst 0.76 too low).", "barrier_eV": 1.3}, {"method": "RPA+ on r²SCAN's orbitals", "program": "dft", "how": "r²SCAN's value, plus the change from r²SCAN to exact exchange with random-phase correlation and a local short-range correction, evaluated once on r²SCAN's orbitals. That is for the whole cell of 64 sites at 500 eV, without the cores' correlation, at the one k-point (½, ½, 0).", "known_error": "It missed 19 measured barriers in covalent semiconductors by 0.11 eV on average (at worst 0.78 too low). Another k-point moved its change by up to 0.24 eV in a test with a small gap, and by 0.03 or less in four others.", "barrier_eV": 1.14, "each_run_with_its_scf": ["20.2 minutes on 32 vCPUs, with 20 GiB", "20.5 minutes on 32 vCPUs, with 20 GiB"]}, {"method": "RPA+ on HSE06's orbitals", "program": "dft", "how": "HSE06's value, plus the change from HSE06 to exact exchange with random-phase correlation and a local short-range correction, evaluated once on HSE06's orbitals. That is for the whole cell of 64 sites at 500 eV, without the cores' correlation, at the one k-point (½, ½, 0).", "known_error": "It missed 20 measured barriers in covalent semiconductors by 0.11 eV on average (at worst 0.77 too low). Other k-points moved its change by up to 0.05 eV in five hops in Si and Ge.", "barrier_eV": 1.15, "each_run_with_its_scf": ["33.1 minutes on 32 vCPUs, with 27 GiB", "24.4 minutes on 32 vCPUs, with 27 GiB"]}, {"method": "CCSD(T) embedded in RPA+", "program": "dft", "how": "The value in RPA+ on HSE06's orbitals, plus the change when coupled cluster with singles, doubles and perturbative triples replaces it for 74 electrons on and around 1 Si, 4 P and 4 In, in the same cell and at the same k-point. It keeps about 8 to 11 virtual natural orbitals for each occupied one, with an MP2 correction for more. The rest of the crystal stays in RPA+.", "known_error": "It missed 20 measured barriers in covalent semiconductors by 0.11 eV on average (at worst 0.73 too low). A larger region or more virtual orbitals moved it by up to 0.03 eV in five simple closed-shell hops.", "doubts": ["Some of these results are doubtful; see the notes after them."], "barrier_eV": 1.22, "each_run_with_its_scf_and_rpa": ["83.6 minutes on 60 vCPUs, with 54 GiB", "101.4 minutes on 60 vCPUs, with 54 GiB"], "notes_on_the_results": {"doubts": ["The region's orbitals weren't clearly set apart from the rest in both structures, so the two regions may not be alike."]}}], "warnings_in_those_runs": {"correlation_precision": "With these settings, the correlated method runs partly below double precision."}, "structures": {"about": "r²SCAN's places in the smaller cell, in Å, of the atoms near the change, at the minimum and then at the saddle, where like atoms are paired by nearness. The saddle needn't lie beside the minimum, so the arrows needn't show a single hop, and an atom's periodic image may be nearer to the guest than the place that is shown. A star marks CCSD(T)'s region.", "unit_cell_ang": [[5.907, 0.0, 0.0], [0.0, 5.907, 0.0], [0.0, 0.0, 5.907]], "supercell_ang": [[0.0, 0.0, 11.814], [11.814, 0.0, 0.0], [0.0, 11.814, 0.0]], "atoms": ["Si* 0.00 0.00 0.00 → -1.16 0.13 0.94", "P* -1.40 -1.41 1.41 → -1.97 -1.87 0.86", "P* -1.40 1.41 -1.42 → -1.37 1.22 -1.11", "P* 1.42 1.41 1.40 → 1.72 1.65 1.47", "P* 1.42 -1.41 -1.41 → 1.56 -1.50 -1.47", "In* -2.96 -2.97 2.97 → -2.97 -2.97 3.00", "In* 0.01 -3.14 0.00 → 0.07 -3.10 -0.21", "In* 0.01 0.00 3.13 → 0.24 0.44 3.14", "In* -3.13 0.00 -0.01 → -3.62 -0.07 -0.26", "In 0.01 3.13 -0.01 → 0.12 3.07 0.07", "In 0.01 -0.01 -3.14 → 0.04 -0.08 -2.91", "In 3.14 0.00 0.00 → 3.02 0.00 0.01"]}, "run_times": ["r²SCAN single point, in the DFT code, 2 runs (65 atoms): 22 to 23 s each on 16 vCPUs (AMD EPYC).", "HSE06 single point, in the DFT code, 2 runs (65 atoms): 162 s each on 16 vCPUs (AMD EPYC).", "RPA+ single point on r²SCAN's orbitals, in the DFT code, 2 runs (65 atoms): 1,213 to 1,232 s each on 32 vCPUs (AMD EPYC).", "RPA+ single point on HSE06's orbitals, in the DFT code, 2 runs (65 atoms): 1,467 to 1,988 s each on 32 vCPUs (AMD EPYC).", "CCSD(T) within RPA+ single point on HSE06's orbitals, in the DFT code, with no result, 2 runs (65 atoms): 2,900 to 2,968 s each on 32 vCPUs (AMD EPYC).", "CCSD(T) within RPA+ single point on HSE06's orbitals, in the DFT code, 2 runs (65 atoms): 5,019 to 6,085 s each on 60 vCPUs (Intel Xeon)."]}